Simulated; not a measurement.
{"series": "Substitutional Si at the 1/2⟨111⟩ edge dislocation in bcc elements", "what_changes": "the host", "about": "These values are gathered from the members' own records, and the series may have further members that aren't given here. A pair of members is compared in the methods that have both. The methods disagree on it if two put it in opposite orders, each by more than any stated margin, and it's otherwise too close to tell if one is within that margin. Signs are counted likewise. A percentage is null where the mean size is within the margin. Agreement between methods doesn't show that they're right.", "quantities": [{"quantity": "the binding energy at the best place found, in eV (positive for attraction)", "methods_and_checks": ["Plane-wave PAW DFT, on periodic arrays of dislocations 1 to 4 nm apart. PBEsol relaxed the structures, or RPBE those of Fe, Co and Ni, and the other methods are single points. This kind of calculation narrowly missed its check against measurements. r²SCAN gave 9 of 13 bindings within a factor of 1.5 (median error 18%), while H in Al, N in Fe, O in Ta and Ag in Al were 36 to 70% too weak. Differences between like cases had 13 of 16 signs right, but a median error of 53%, where 50% was allowed. That covers only the hosts Al, Fe, Ni, Cu, Ag, Ta and W."], "members": [{"member": "Fe", "note": "Its record lists doubts.", "RPBE": 0.4, "r²SCAN": 0.29}, {"member": "Nb", "PBEsol": 0.71, "r²SCAN": 0.75, "RPBE": 0.74}, {"member": "Mo", "PBEsol": 1.04, "r²SCAN": 1.14, "RPBE": 1.05}, {"member": "Ta", "PBEsol": 1.02, "r²SCAN": 1.03, "RPBE": 1.0}, {"member": "W", "PBEsol": 1.4, "r²SCAN": 1.55, "RPBE": 1.4}], "agreement": {"margin": 0.03, "r²SCAN against RPBE": {"on_each_member's_sign": {"agree": 5, "disagree": 0}, "on_each_pair's_order": {"agree": 10, "disagree": 0}, "mean_difference": 0.034, "mean_absolute_difference_as_percent_of_the_mean_size": 8.5, "mean_absolute_difference_in_changes_between_members_as_percent_of_their_mean_size": 26.0}, "PBEsol against RPBE": {"on_each_member's_sign": {"agree": 4, "disagree": 0}, "on_each_pair's_order": {"agree": 5, "disagree": 0, "too_close_to_tell": 1}, "mean_difference": -0.005, "mean_absolute_difference_as_percent_of_the_mean_size": 1.4, "mean_absolute_difference_in_changes_between_members_as_percent_of_their_mean_size": 7.9}}}]}